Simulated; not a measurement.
{"material": "F-43m CdSe(110) on F-43m HoNiSb(110)", "family": "junctions of semiconductors and insulators", "design": {"substrate": "HoNiSb", "film": "CdSe F-43m", "fit": 1}, "method": "One abrupt interface between two stoichiometric slabs in vacuum, at 0 K, with the film strained to the substrate. Indices are on the axes of each space group's standard setting. Each crystal was relaxed beforehand in r²SCAN+rVV10 in VASP. The learned potential PET-MAD ranked its faces and endings, and with D3 chose the arrangement, and but for magnetic metals and some other magnets set the film's thinning and inner displacements and each slab's far face, which DFT holds as they are. r²SCAN+rVV10 in our DFT code (PAW, 480 eV, dipole correction) relaxed up to 6 Å on each side of the interface, and the same atoms of each slab alone, for up to three pairs of endings. The values are those of the pair with the highest work of separation less the cost of its two cuts, which is the potential's less what the bare slabs gain in DFT. Band edges are those of the unstrained bulk crystals in HSE06, plus any spin–orbit shift from r²SCAN in VASP, lined up by the atoms' potentials in each slab's middle, and followed to the interface along any field there.", "check_against_measurements": {"summary": "The valence offsets were compared with published measurements on 103 pairs, whatever face was measured, and the conduction offsets on 40, many of them derived from measured gaps. They were 0.91 and 0.93 eV off (root mean square). Half of the valence offsets were within 0.38 eV, but 19 missed by over 1 eV, and the worst by 3.9 eV. Sorted afterwards, those with a face that is said to be made neutral by a partly filled plane, or with a warning of a field, did no better than predicting no change, and those with a gap of over 6 eV were about 1.2 eV off. The work and the dipole are unchecked. About a fifth of the library was added after this comparison: most of its magnets, ordered alloys and semimetals, every crystal of over 24 atoms, and those with Pr, Nd or a noble gas.", "properties": {"valence offset": {"bar": "missed, with a mean error in a change of 0.92 eV, against a bar of 0.35 and 1.76 for predicting no change", "least_change_taken_as_resolved": "0.95 eV"}, "conduction offset": {"bar": "missed, with a mean error in a change of 0.70 eV, against a bar of 0.35 and 1.42 for predicting no change", "least_change_taken_as_resolved": "0.95 eV"}}}, "known_limit": "Where our DFT code holds a lanthanide's 4f shell in the core, it uses pslibrary's PAW files with an added f projector. That projector was set by agreement with VASP, so a repeat in VASP isn't wholly independent. Our DFT code often warns that a k-mesh, which is shifted off Γ, lacks the crystal's symmetry. For 107 bulk crystals with that warning, the HSE06 gaps were within 0.1 eV of VASP's. Its effect on the slabs is untested.", "warnings": ["The 4f electrons of Ho are held in the core, as for a trivalent atom, by pslibrary's PAW files with an added f projector that was set by agreement with VASP.", "Nothing tests how far the two crystals would react in time, or whether this interface could be grown. Other faces, endings or oxygen contents can give very different values."], "caution": "Some of these results are doubtful; see the notes after them.", "substrate": {"formula": "HoNiSb", "space_group": "F-43m", "lattice_lengths_A": [6.273, 6.273, 6.273], "face": "(110)", "cells_in_the_ending": 1, "outer_planes_before_relaxing": "HoNiSb, HoNiSb at 2.2 Å", "on_the_relaxed_bare_face": "each element's outermost atom lies at a depth of 0.0 Å for Sb, 0.1 Å for Ho and 0.3 Å for Ni", "hse06_gap_eV": 0.41, "r2scan_rvv10_gap_without_spin_orbit_coupling_eV": 0.39, "spin_orbit_coupling_included": true, "bare_ionisation_energy_eV": 3.89, "bare_electron_affinity_eV": 3.48}, "film": {"formula": "CdSe", "space_group": "F-43m", "lattice_lengths_A": [6.111, 6.111, 6.111], "face": "(110)", "cells_in_the_ending": 1, "outer_planes_before_relaxing": "CdSe, CdSe at 2.2 Å", "on_the_relaxed_bare_face": "each element's outermost atom lies at a depth of 0.0 Å for Se and 0.7 Å for Cd", "note": "The lattice lengths are the unstrained crystal's, and the bare levels the strained film's.", "hse06_gap_eV": 1.39, "r2scan_rvv10_gap_without_spin_orbit_coupling_eV": 1.01, "spin_orbit_coupling_included": true, "bare_ionisation_energy_eV": 6.19, "bare_electron_affinity_eV": 4.8}, "fit": "1 cell of CdSe(110) on 1 of HoNiSb(110), with [1-10] along [1-10], in 27.8 Å² and 52 atoms; the film is strained by +2.6% and +2.6% in the plane and −2.5% along its normal", "values": {"valence_offset_eV": -1.37, "conduction_offset_eV": -0.4, "work_of_separation_J_per_m2": 1.78, "shortest_distance_across_A": 2.48, "interface_dipole_eV": 0.92, "alignment": "staggered (type II), with the lower conduction edge in CdSe and the higher valence edge in HoNiSb"}, "standard_errors": {"valence_offset_eV": 0.2, "conduction_offset_eV": 0.2, "interface_dipole_eV": 0.2}, "definitions": {"valence_offset_eV": "The film's valence edge less the substrate's.", "conduction_offset_eV": "The film's conduction edge less the substrate's.", "work_of_separation_J_per_m2": "The energy to part the interface into two relaxed slabs, with the film still strained.", "shortest_distance_across_A": "The shortest distance between an atom of the substrate and one of the film.", "interface_dipole_eV": "How far joining raises the film's levels against the substrate's, from where a common vacuum level puts them.", "standard_errors": "Rough allowances for tied endings, a field in a slab, charge in r²SCAN's bands or a semimetal's gap on the k-mesh. They aren't statistical, and leave out the method's own error."}, "search": ["the learned potential PET-MAD, with D3's dispersion, relaxed 32 placings, and has a work of separation of 1.80 J/m² for this one", "HoNiSb ends, before relaxing and in one cell of its face, in HoNiSb, HoNiSb at 2.2 Å", "CdSe ends, before relaxing and in one cell of its face, in CdSe, CdSe at 2.2 Å", "the potential has no spin, and was given Y in place of Ho"], "other_endings": [], "bonding": "shortest distance across 2.48 Å (Se–Ni, the film's atom first); contacts within 1.17 times their covalent radii and 0.7 Å of both atoms' shortest: Se–Ni 3.6 per nm² at 2.48 Å, Cd–Ni 3.6 per nm² at 2.72 Å, Se–Ho 7.2 per nm² at 2.83–2.91 Å, Cd–Sb 7.2 per nm² at 2.88–2.96 Å", "structure": {"cell_A": [[4.436, 0.0, 0.0], [0.0, 6.273, 0.0], [0.0, 0.0, 57.6]], "symbols": "Ho Ni Sb Ho Ni Sb Ho Ni Sb Ho Ni Sb Ho Ni Sb Ho Ni Sb Ho Ni Sb Ho Ni Sb Ho Ni Sb Ho Ni Sb Cd Se Cd Se Cd Se Cd Se Cd Se Cd Se Cd Se Cd Se Cd Se Cd Se Cd Se", "substrate_atoms": 30, "positions_from_the_learned_potential_A": [[2.21, 3.19, 7.2], [4.43, 1.5, 7.4], [2.22, 0.06, 7.15], [0.0, 6.27, 9.47], [2.22, 4.68, 9.46], [4.43, 3.15, 9.44], [2.22, 3.14, 11.7], [0.0, 1.57, 11.7], [2.22, 0.0, 11.7], [0.0, 0.0, 13.92], [2.22, 4.7, 13.92], [0.0, 3.14, 13.92], [2.22, 3.14, 16.14], [0.0, 1.57, 16.14], [2.22, 0.0, 16.14], [0.0, 0.0, 18.36], [2.22, 4.7, 18.36], [0.0, 3.14, 18.36], [2.22, 3.14, 20.57], [0.0, 1.57, 20.57], [2.22, 0.0, 20.57], [0.0, 6.27, 22.82], [2.22, 4.71, 22.8], [4.43, 3.13, 22.79], [2.21, 3.14, 24.99], [4.43, 1.55, 25.06], [2.22, 0.01, 25.07], [0.03, 0.1, 27.41], [2.23, 4.67, 27.27], [4.42, 3.22, 27.18], [1.21, 1.3, 49.76], [3.43, 0.12, 50.45], [3.43, 4.88, 48.3], [1.21, 3.37, 48.18], [1.21, 1.74, 46.05], [3.43, 0.23, 46.13], [3.42, 4.91, 43.99], [1.2, 3.4, 43.99], [1.2, 1.78, 41.89], [3.42, 0.27, 41.89], [3.42, 4.91, 39.78], [1.2, 3.4, 39.78], [1.2, 1.78, 37.67], [3.42, 0.27, 37.67], [3.42, 4.91, 35.57], [1.2, 3.4, 35.56], [1.25, 1.77, 33.49], [3.46, 0.29, 33.45], [3.35, 4.9, 31.46], [1.15, 3.38, 31.38], [2.16, 2.62, 29.05], [2.29, 6.17, 29.22]], "relaxed_positions_A": [[2.21, 3.19, 7.2], [4.43, 1.5, 7.4], [2.22, 0.06, 7.15], [0.0, 6.27, 9.47], [2.22, 4.68, 9.46], [4.43, 3.15, 9.44], [2.22, 3.14, 11.7], [0.0, 1.57, 11.7], [2.22, 0.0, 11.7], [0.0, 0.0, 13.92], [2.22, 4.7, 13.92], [0.0, 3.14, 13.92], [2.22, 3.14, 16.14], [0.0, 1.57, 16.14], [2.22, 0.0, 16.14], [0.0, 0.0, 18.36], [2.22, 4.7, 18.36], [0.0, 3.14, 18.36], [2.22, 3.14, 20.57], [0.0, 1.57, 20.57], [2.22, 0.0, 20.57], [0.0, 6.27, 22.8], [2.22, 4.71, 22.79], [4.43, 3.13, 22.78], [2.21, 3.13, 24.97], [4.43, 1.54, 25.02], [2.23, -0.0, 25.05], [0.03, 0.11, 27.37], [2.23, 4.7, 27.19], [4.42, 3.22, 27.15], [1.23, 1.28, 49.71], [3.45, 0.1, 50.4], [3.45, 4.86, 48.25], [1.23, 3.36, 48.12], [1.23, 1.72, 46.0], [3.44, 0.21, 46.08], [3.44, 4.89, 43.94], [1.22, 3.38, 43.94], [1.22, 1.76, 41.83], [3.44, 0.25, 41.83], [3.44, 4.89, 39.73], [1.22, 3.38, 39.73], [1.22, 1.76, 37.62], [3.44, 0.25, 37.62], [3.44, 4.89, 35.51], [1.22, 3.38, 35.51], [1.25, 1.76, 33.41], [3.46, 0.28, 33.43], [3.33, 4.91, 31.38], [1.12, 3.38, 31.33], [2.15, 2.62, 28.95], [2.3, 6.18, 29.18]], "largest_force_eV_per_A": 0.021}, "notes_on_the_results": {"warnings": ["In r²SCAN's narrower gaps the two crystals' bands overlap, so charge that passes between them may make the offsets too small.", "The joined cell has rearranged, moving an atom of Cd in CdSe by 1.3 Å, and another search could end elsewhere."]}, "run_times": ["structure search with the learned potential PET-MAD and D3 (52 atoms): 137 s on 16 vCPUs (AMD EPYC).", "r²SCAN+rVV10 potentials and edges of a bulk crystal in our DFT code, 2 runs (2 to 3 atoms): 6 s each on 16 vCPUs (AMD EPYC, Intel Xeon).", "HSE06 band edges of a bulk crystal in our DFT code (3 atoms): 23 s on 16 vCPUs (AMD EPYC).", "HSE06 band edges of a bulk crystal in our DFT code (2 atoms): 11 s on 16 vCPUs (Intel Xeon).", "r²SCAN+rVV10 relaxation of a slab in our DFT code, 3 runs (22 to 52 atoms): 22 to 249 s each on 16 vCPUs (AMD EPYC, Intel Xeon).", "r²SCAN+rVV10 single point of a slab in our DFT code, 3 runs (22 to 52 atoms): 30 to 161 s each on 16 vCPUs (AMD EPYC, Intel Xeon)."]}